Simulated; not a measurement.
{"formula": "GdSb5O12", "space_group": "R-3m", "property": "magnetic ground state among collinear orders", "method": {"name": "r²SCAN", "program": "dft", "known_error": "On compounds whose moments are Gd's in our tests, it told rightly whether a magnet has a net moment or is an antiferromagnet in 74 of 88, and gave a net moment to 14 of the 68 antiferromagnets. Its competing phases and elements may have used any of our builds. Put on one zero, their energies agreed within 0.13 meV per atom in nine of ten, but about one magnetic run in fifty ended in another state."}, "notes": ["The moments are spins alone, and a site's is that within a sphere whose radius is about 0.4 of its atom's shortest bond.", "The values with spin–orbit coupling rest on a further run, with no atom moved and the spins started along c. All the others leave it out.", "The gap in r²SCAN is typically 20 to 30% too narrow, by our tests.", "With spin–orbit coupling a gap in r²SCAN is usually too narrow, so it needn't be nearer the real one than the gap without."], "caution": "Some of these results are doubtful; see the notes after them.", "structure": {"cell": {"a": 7.28, "c": 16.088}, "sites": [["Gd", "3a", 0, 0, 0], ["Sb", "6c", 0, 0, 0.3526], ["Sb", "9d", 0.5, 0, 0.5], ["O", "18h", 0.124, 0.876, 0.1313], ["O", "18h", 0.1322, 0.8678, 0.7138]], "relaxed_in": "r²SCAN", "starting_structure": "a guess, made by putting other elements into another crystal's structure, and relaxing or resizing it with learned potentials"}, "values": {"magnetic_order": "ferromagnetic", "kind_of_order_is_decided_in_this_method": false, "net_moment_μB_per_formula_unit": 7.0, "magnetisation_T": 0.33, "site_moments_μB": {"Gd": 6.95}, "with_spin_orbit": {"sizes_of_spin_moments_μB": {"Gd": 6.92}, "net_spin_moment_μB_per_formula_unit": 6.97}, "without_it_on_the_same_k_points": {"sizes_of_spin_moments_μB": {"Gd": 6.95}, "net_spin_moment_μB_per_formula_unit": 7.0}}, "ground_state": {"method": "r²SCAN", "program": "dft", "energy_above_hull_meV_per_atom": 21}, "notes_on_the_results": {"notes": ["The lowest orders that were compared lie within 1 meV per magnetic atom of each other, so in this method the crystal would order only below about 10 K, if at all, unless other pairs of spins couple more strongly.", "The magnetic order is undecided, since the lowest states are too close to rank with confidence. One of them has opposed spins and no net moment, and the values are for another.", "This is the lowest state found from four collinear starts. With the full k-points, and relaxed only where that promised a gain, the best other state, in which the share of Gd–Gd pairs that are opposed is 2/3 at 6.81 Å, lies within 0.1 meV per Gd of it."]}}